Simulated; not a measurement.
{"material": "Pnma Ru₂Si(010) on I4/mmm Ba₄As₂O(001)", "family": "metals on semiconductors and insulators", "design": {"substrate": "Ba4As2O", "film": "Ru2Si", "fit": 1}, "method": "One abrupt interface between two stoichiometric slabs in vacuum, at 0 K, with the film strained to the substrate. Indices are on the axes of each space group's standard setting. Each crystal was relaxed beforehand in r²SCAN+rVV10 in VASP. The learned potential PET-MAD ranked its faces and endings, and with D3 chose the arrangement, and but for magnetic metals and some other magnets set the film's thinning and inner displacements and each slab's far face, which DFT holds as they are. r²SCAN+rVV10 in our DFT code (PAW, 480 eV, dipole correction) relaxed up to 6 Å on each side of the interface, and the same atoms of each slab alone, for up to three pairs of endings. The values are those of the pair with the highest work of separation less the cost of its two cuts, which is the potential's less what the bare slabs gain in DFT. Band edges are those of the unstrained bulk crystals in HSE06, plus any spin–orbit shift from r²SCAN in VASP, lined up by the atoms' potentials in each slab's middle, and followed to the interface along any field there.", "check_against_measurements": {"summary": "The barriers were compared with published measurements on 249 pairs, whatever face was measured and with a pair's two barriers related by its measured gap, and were 0.45 eV off for electrons and 0.53 for holes (root mean square), with the largest misses on wide gaps. Their differences between two substrates under one metal beat predicting none, though for electrons only narrowly without the gaps of over 5 eV, but those between two metals on one substrate didn't: they were 0.44 eV off against 0.38, though 70% of those measured at 0.2 eV or more had the right sign. The works were compared with those of 62 pairs, mostly from liquid drops on ceramics or glass and then raised by 28% (the median by which the solid metals' calculated surface energies exceed their liquids' measured surface tensions), and were 0.76 J/m² too high on average, most of all on nitrides, SiC and diamond, and their differences were worse than predicting none (1.04 against 0.54 J/m²). The dipole is unchecked. Where two metals' barriers were calculated to differ by 0.65 eV or more, the measured difference was typically a third of that, so a ranking of metals is the calculation's, and may not hold in real contacts. The 25 electron barriers that were calculated at 0.6 eV or less, with 1.5 eV or more for holes, were 0.5 eV too low on average. About a fifth of the library was added after this comparison: most of its magnets, ordered alloys and semimetals, every crystal of over 24 atoms, and those with Pr, Nd or a noble gas. Eleven electron barriers with those metals, seven of them Cr's, were then 0.77 eV off, or 0.43 without Cr on BN, which was 2.2 eV too low. Three more were stopped unfinished.", "properties": {"electron barrier": {"bar": "missed, with an error in a change of substrate of 0.63 eV, against a bar of 0.40 and 1.31 for predicting no change", "least_change_taken_as_resolved": "0.65 eV"}, "hole barrier": {"bar": "missed, with an error in a change of substrate of 0.80 eV, against a bar of 0.40 and 1.71 for predicting no change", "least_change_taken_as_resolved": "0.8 eV"}}, "failed": {"a barrier's change between two metals on one substrate": "an error of 0.44 eV, against a bar of 0.40 and 0.38 for predicting no change", "work of separation": "an error in a change of 1.04 J/m², against a bar of 0.45 and 0.54 for predicting no change"}}, "known_limit": "Against measurements of liquid metals on crystals with a gap, this method's works of separation did worse than predicting no change. They are those of ideal, clean faces, and can be many times the measured ones, above all on diamond, SiC and nitrides. Our DFT code often warns that a k-mesh, which is shifted off Γ, lacks the crystal's symmetry. For 107 bulk crystals with that warning, the HSE06 gaps were within 0.1 eV of VASP's. Its effect on the slabs is untested.", "warnings": ["Nothing tests how far the two crystals would react in time, or whether this interface could be grown. Other faces, endings or oxygen contents can give very different values."], "caution": "Some of these results are doubtful; see the notes after them.", "substrate": {"formula": "Ba4As2O", "space_group": "I4/mmm", "lattice_lengths_A": [5.136, 5.136, 17.242], "face": "(001)", "cells_in_the_ending": 1, "outer_planes_before_relaxing": "Ba, As at 0.7 Å", "on_the_relaxed_bare_face": "each element's outermost atom lies at a depth of 0.0 Å for Ba, 0.7 Å for As and 2.5 Å for O", "hse06_gap_eV": 1.13, "r2scan_rvv10_gap_without_spin_orbit_coupling_eV": 0.94, "spin_orbit_coupling_included": true, "bare_ionisation_energy_eV": 3.28, "bare_electron_affinity_eV": 2.15}, "film": {"formula": "Ru2Si", "space_group": "Pnma", "lattice_lengths_A": [5.26, 4.004, 7.383], "face": "(010)", "cells_in_the_ending": 1, "outer_planes_before_relaxing": "Ru₄Si₂, Ru₄Si₂ at 2.0 Å", "on_the_relaxed_bare_face": "each element's outermost atom lies at a depth of 0.0 Å for Ru and 0.0 Å for Si", "note": "The lattice lengths are the unstrained crystal's, and the bare levels the strained film's.", "bare_work_function_eV": 4.86}, "fit": "2 cells of Ru₂Si(010) on 3 of Ba₄As₂O(001), with [100] along [010], in 79.1 Å² and 135 atoms; the film is strained by +4.3% and −2.4% in the plane and −1.2% along its normal", "values": {"electron_barrier_eV": -0.27, "hole_barrier_eV": 1.4, "work_of_separation_J_per_m2": 1.19, "shortest_distance_across_A": 2.49, "interface_dipole_eV": 2.98}, "standard_errors": {"electron_barrier_eV": 0.27, "hole_barrier_eV": 0.27, "interface_dipole_eV": 0.27}, "definitions": {"electron_barrier_eV": "The substrate's conduction edge less the Fermi level.", "hole_barrier_eV": "The Fermi level less the substrate's valence edge.", "work_of_separation_J_per_m2": "The energy to part the interface into two relaxed slabs, with the film still strained.", "shortest_distance_across_A": "The shortest distance between an atom of the substrate and one of the film.", "interface_dipole_eV": "How far joining raises the film's levels against the substrate's, from where a common vacuum level puts them.", "standard_errors": "Rough allowances for tied endings, a field in a slab, charge in r²SCAN's bands or a semimetal's gap on the k-mesh. They aren't statistical, and leave out the method's own error."}, "search": ["the learned potential PET-MAD, with D3's dispersion, relaxed 32 placings, and has a work of separation of 1.38 J/m² for this one", "Ba₄As₂O ends, before relaxing and in one cell of its face, in Ba, As at 0.7 Å", "Ru₂Si ends, before relaxing and in one cell of its face, in Ru₄Si₂, Ru₄Si₂ at 2.0 Å"], "other_endings": [], "bonding": "shortest distance across 2.49 Å (Ru–As, the film's atom first); contacts within 1.17 times their covalent radii and 0.7 Å of both atoms' shortest: Ru–As 8.8 per nm² at 2.49–2.88 Å, Ru–Ba 7.6 per nm² at 2.62–3.49 Å, Si–Ba 3.8 per nm² at 3.11–3.31 Å", "structure": {"cell_A": [[5.136, 0.0, 0.0], [0.0, 15.408, 0.0], [0.0, 0.0, 50.4]], "symbols": "Ba As Ba Ba O As Ba Ba As Ba Ba O As Ba Ba As Ba Ba O As Ba Ba As Ba Ba O As Ba Ba As Ba Ba O As Ba Ba As Ba Ba O As Ba Ba As Ba Ba O As Ba Ba As Ba Ba O As Ba Ba As Ba Ba O As Ba Ru Ru Ru Ru Si Si Ru Ru Ru Ru Si Si Ru Ru Ru Ru Si Si Ru Ru Ru Ru Si Si Ru Ru Ru Ru Si Si Ru Ru Ru Ru Si Si Ru Ru Ru Ru Si Si Ru Ru Ru Ru Si Si Ru Ru Ru Ru Si Si Ru Ru Ru Ru Si Si Ru Ru Ru Ru Si Si Ru Ru Ru Ru Si Si", "substrate_atoms": 63, "positions_from_the_learned_potential_A": [[0.0, 0.01, 7.45], [2.56, 2.57, 8.18], [2.57, 0.0, 10.42], [5.13, 2.57, 10.43], [0.0, 0.0, 10.01], [2.57, 2.57, 12.92], [0.0, 0.0, 13.59], [2.57, 2.57, 16.18], [0.0, 0.0, 16.85], [0.0, 2.57, 19.2], [2.57, 0.0, 19.2], [2.57, 2.57, 19.2], [0.0, 0.0, 21.54], [2.57, 2.57, 22.22], [0.0, 0.0, 24.8], [2.57, 2.57, 25.48], [2.52, 15.17, 27.56], [0.18, 2.59, 27.7], [5.06, 15.41, 28.04], [1.98, 3.14, 31.15], [4.38, 0.84, 30.62], [0.0, 5.15, 7.45], [2.56, 7.7, 8.18], [2.57, 5.14, 10.42], [5.13, 7.71, 10.43], [0.0, 5.14, 10.01], [2.57, 7.7, 12.92], [0.0, 5.14, 13.59], [2.57, 7.7, 16.18], [0.0, 5.14, 16.85], [0.0, 7.7, 19.2], [2.57, 5.14, 19.2], [2.57, 7.7, 19.2], [0.0, 5.14, 21.54], [2.57, 7.7, 22.22], [0.0, 5.14, 24.8], [2.57, 7.7, 25.48], [2.55, 5.19, 27.83], [0.03, 7.76, 27.72], [5.1, 5.11, 27.54], [2.57, 7.61, 30.08], [4.8, 5.36, 30.64], [0.0, 10.29, 7.45], [2.56, 12.84, 8.18], [2.57, 10.27, 10.42], [5.13, 12.85, 10.43], [0.0, 10.28, 10.01], [2.57, 12.84, 12.92], [0.0, 10.27, 13.59], [2.57, 12.84, 16.18], [0.0, 10.27, 16.85], [0.0, 12.84, 19.2], [2.57, 10.27, 19.2], [2.57, 12.84, 19.2], [0.0, 10.27, 21.54], [2.57, 12.84, 22.22], [0.0, 10.27, 24.8], [2.57, 12.84, 25.48], [2.6, 10.42, 27.69], [0.03, 12.9, 28.98], [0.03, 10.45, 28.07], [2.65, 12.96, 31.02], [0.07, 9.69, 30.68], [1.34, 0.29, 42.84], [3.92, 0.84, 42.84], [2.17, 3.13, 42.95], [4.74, 5.69, 42.95], [2.19, 5.64, 42.93], [4.77, 3.18, 42.93], [1.16, 4.66, 40.91], [3.73, 4.17, 40.92], [0.4, 1.99, 41.01], [2.97, 14.54, 41.02], [0.25, 14.73, 41.0], [2.81, 1.8, 41.0], [1.38, 0.28, 39.03], [3.95, 0.84, 39.03], [2.14, 2.94, 38.99], [4.71, 5.88, 38.99], [2.3, 5.56, 39.01], [4.86, 3.28, 39.01], [1.14, 4.71, 36.97], [3.7, 4.14, 37.04], [0.39, 2.02, 37.04], [2.97, 14.5, 37.04], [0.26, 14.84, 37.03], [2.83, 1.66, 37.05], [1.43, 0.29, 35.09], [4.02, 0.79, 35.1], [2.2, 2.96, 35.11], [4.62, 5.85, 34.97], [2.26, 5.76, 34.92], [4.92, 3.27, 35.06], [1.16, 4.65, 33.18], [3.7, 3.99, 33.13], [0.46, 1.95, 33.11], [3.01, 14.58, 33.0], [0.35, 14.72, 33.19], [2.87, 1.66, 33.23], [1.34, 7.99, 42.84], [3.92, 8.55, 42.84], [2.17, 10.83, 42.95], [4.74, 13.4, 42.95], [2.19, 13.35, 42.93], [4.77, 10.89, 42.93], [1.16, 12.36, 40.91], [3.73, 11.87, 40.92], [0.4, 9.69, 41.01], [2.97, 6.84, 41.02], [0.25, 7.02, 41.0], [2.81, 9.5, 41.0], [1.38, 7.98, 39.03], [3.95, 8.55, 39.03], [2.14, 10.65, 38.99], [4.71, 13.59, 38.99], [2.3, 13.26, 39.01], [4.86, 10.98, 39.01], [1.14, 12.42, 37.05], [3.7, 11.85, 37.07], [0.37, 9.73, 37.05], [2.94, 6.79, 37.04], [0.21, 7.11, 37.03], [2.8, 9.4, 37.04], [1.36, 8.03, 35.17], [3.9, 8.53, 35.14], [2.13, 10.8, 35.07], [4.71, 13.51, 35.04], [2.29, 13.33, 35.0], [4.82, 10.95, 35.09], [1.21, 12.43, 33.0], [3.82, 11.87, 33.03], [0.41, 9.6, 33.24], [2.84, 7.31, 32.83], [0.31, 7.11, 33.19], [2.89, 9.66, 33.17]], "relaxed_positions_A": [[0.0, 0.01, 7.45], [2.56, 2.57, 8.18], [2.57, 0.0, 10.42], [5.13, 2.57, 10.43], [0.0, 0.0, 10.01], [2.57, 2.57, 12.92], [0.0, 0.0, 13.59], [2.57, 2.57, 16.18], [0.0, 0.0, 16.85], [0.0, 2.57, 19.2], [2.57, 0.0, 19.2], [2.57, 2.57, 19.2], [0.0, 0.0, 21.54], [2.57, 2.57, 22.22], [0.0, 0.0, 24.8], [2.57, 2.57, 25.48], [2.52, 15.19, 27.51], [0.13, 2.59, 27.65], [5.06, 15.42, 27.95], [1.96, 3.15, 31.21], [4.24, 0.88, 30.58], [0.0, 5.15, 7.45], [2.56, 7.7, 8.18], [2.57, 5.14, 10.42], [5.13, 7.71, 10.43], [0.0, 5.14, 10.01], [2.57, 7.7, 12.92], [0.0, 5.14, 13.59], [2.57, 7.7, 16.18], [0.0, 5.14, 16.85], [0.0, 7.7, 19.2], [2.57, 5.14, 19.2], [2.57, 7.7, 19.2], [0.0, 5.14, 21.54], [2.57, 7.7, 22.22], [0.0, 5.14, 24.8], [2.57, 7.7, 25.48], [2.52, 5.21, 27.82], [0.02, 7.78, 27.7], [5.08, 5.14, 27.48], [2.59, 7.66, 30.03], [4.71, 5.33, 30.63], [0.0, 10.29, 7.45], [2.56, 12.84, 8.18], [2.57, 10.27, 10.42], [5.13, 12.85, 10.43], [0.0, 10.28, 10.01], [2.57, 12.84, 12.92], [0.0, 10.27, 13.59], [2.57, 12.84, 16.18], [0.0, 10.27, 16.85], [0.0, 12.84, 19.2], [2.57, 10.27, 19.2], [2.57, 12.84, 19.2], [0.0, 10.27, 21.54], [2.57, 12.84, 22.22], [0.0, 10.27, 24.8], [2.57, 12.84, 25.48], [2.59, 10.42, 27.7], [0.03, 12.94, 29.03], [0.02, 10.48, 28.03], [2.64, 12.86, 31.07], [0.08, 9.73, 30.67], [1.35, 0.25, 42.89], [3.93, 0.81, 42.89], [2.18, 3.09, 43.0], [4.75, 5.66, 43.0], [2.2, 5.61, 42.98], [4.78, 3.15, 42.98], [1.17, 4.62, 40.96], [3.74, 4.13, 40.96], [0.41, 1.95, 41.06], [2.98, 14.51, 41.07], [0.26, 14.69, 41.05], [2.82, 1.76, 41.05], [1.39, 0.24, 39.07], [3.96, 0.81, 39.08], [2.15, 2.91, 39.04], [4.72, 5.85, 39.04], [2.31, 5.52, 39.05], [4.87, 3.24, 39.05], [1.2, 4.68, 37.02], [3.78, 4.09, 37.06], [0.43, 1.99, 37.07], [2.98, 14.46, 37.08], [0.31, 14.79, 37.08], [2.87, 1.65, 37.1], [1.42, 0.26, 35.13], [4.01, 0.76, 35.19], [2.21, 2.93, 35.14], [4.66, 5.82, 35.04], [2.3, 5.72, 34.94], [4.93, 3.18, 35.02], [1.21, 4.61, 33.2], [3.73, 3.91, 33.11], [0.55, 1.75, 33.06], [2.99, 14.59, 33.04], [0.33, 14.66, 33.18], [2.95, 1.64, 33.31], [1.35, 7.96, 42.89], [3.93, 8.51, 42.89], [2.18, 10.8, 43.0], [4.75, 13.36, 43.0], [2.2, 13.31, 42.98], [4.78, 10.85, 42.98], [1.17, 12.32, 40.96], [3.74, 11.84, 40.96], [0.41, 9.66, 41.06], [2.98, 6.8, 41.07], [0.26, 6.99, 41.05], [2.82, 9.47, 41.05], [1.39, 7.95, 39.07], [3.96, 8.51, 39.08], [2.15, 10.61, 39.04], [4.72, 13.55, 39.04], [2.31, 13.23, 39.05], [4.87, 10.94, 39.05], [1.18, 12.38, 37.09], [3.75, 11.82, 37.1], [0.42, 9.7, 37.08], [2.97, 6.75, 37.07], [0.27, 7.06, 37.08], [2.86, 9.4, 37.08], [1.37, 8.0, 35.21], [3.92, 8.48, 35.18], [2.14, 10.77, 35.09], [4.72, 13.48, 35.07], [2.28, 13.3, 35.05], [4.85, 10.92, 35.11], [1.22, 12.38, 33.06], [3.86, 11.84, 33.04], [0.42, 9.48, 33.26], [2.92, 7.33, 32.87], [0.41, 6.99, 33.2], [2.93, 9.66, 33.19]], "largest_force_eV_per_A": 0.013}, "notes_on_the_results": {"warnings": ["The Fermi level has reached r²SCAN's own conduction band, whose carriers hold it back, so the barriers are less sure. The edges are read just behind the relaxed atoms.", "A negative barrier's size isn't reliable, since the edges were corrected after the charge had settled, and the k-mesh misses the band's extremum. It means that there is little or no barrier, and that the other is about the gap.", "The joined cell has rearranged, moving an atom of As in Ba₄As₂O by 1.3 Å, and another search could end elsewhere."]}, "run_times": ["structure search with the learned potential PET-MAD and D3 (135 atoms): 199 s on 16 vCPUs (AMD EPYC).", "r²SCAN+rVV10 potentials and edges of a bulk crystal in our DFT code (7 atoms): 6 s on 16 vCPUs (AMD EPYC).", "HSE06 band edges of a bulk crystal in our DFT code (7 atoms): 10 s on 16 vCPUs (AMD EPYC).", "r²SCAN+rVV10 relaxation of a slab in our DFT code, 3 runs (63 to 135 atoms): 80 to 773 s each on 16 vCPUs (AMD EPYC).", "r²SCAN+rVV10 single point of a slab in our DFT code, 3 runs (63 to 135 atoms): 30 to 216 s each on 16 vCPUs (AMD EPYC)."]}